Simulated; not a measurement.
{"material": "I4/mcm Ta₂B(101) on R-3m GeSb₂Te₄(0001)", "family": "metals on semiconductors and insulators", "design": {"substrate": "GeSb2Te4", "film": "Ta2B", "fit": 1}, "method": "One abrupt interface between two stoichiometric slabs in vacuum, at 0 K, with the film strained to the substrate. Indices are on the axes of each space group's standard setting. Each crystal was relaxed beforehand in r²SCAN+rVV10 in VASP. The learned potential PET-MAD ranked its faces and endings, and with D3 chose the arrangement, and but for magnetic metals and some other magnets set the film's thinning and inner displacements and each slab's far face, which DFT holds as they are. r²SCAN+rVV10 in our DFT code (PAW, 480 eV, dipole correction) relaxed up to 6 Å on each side of the interface, and the same atoms of each slab alone, for up to three pairs of endings. The values are those of the pair with the highest work of separation less the cost of its two cuts, which is the potential's less what the bare slabs gain in DFT. Band edges are those of the unstrained bulk crystals in HSE06, plus any spin–orbit shift, lined up by the atoms' potentials in each slab's middle, and followed to the interface along any field there. The spin–orbit shifts of GeSb₂Te₄ are HSE06's own, on that build. They're how far the whole zone's edges move, against the mean potential, when the coupling is turned on.", "check_against_measurements": {"summary": "The barriers were compared with published measurements on 249 pairs, whatever face was measured and with a pair's two barriers related by its measured gap, and were 0.45 eV off for electrons and 0.53 for holes (root mean square), with the largest misses on wide gaps. Their differences between two substrates under one metal beat predicting none, though for electrons only narrowly without the gaps of over 5 eV, but those between two metals on one substrate didn't: they were 0.44 eV off against 0.38, though 70% of those measured at 0.2 eV or more had the right sign. The works were compared with those of 62 pairs, mostly from liquid drops on ceramics or glass and then raised by 28% (the median by which the solid metals' calculated surface energies exceed their liquids' measured surface tensions), and were 0.76 J/m² too high on average, most of all on nitrides, SiC and diamond, and their differences were worse than predicting none (1.04 against 0.54 J/m²). The dipole is unchecked. Where two metals' barriers were calculated to differ by 0.65 eV or more, the measured difference was typically a third of that, so a ranking of metals is the calculation's, and may not hold in real contacts. The 25 electron barriers that were calculated at 0.6 eV or less, with 1.5 eV or more for holes, were 0.5 eV too low on average. About a fifth of the library was added after this comparison: most of its magnets, ordered alloys and semimetals, every crystal of over 24 atoms, and those with Pr, Nd or a noble gas. Eleven electron barriers with those metals, seven of them Cr's, were then 0.77 eV off, or 0.43 without Cr on BN, which was 2.2 eV too low. Three more were stopped unfinished.", "properties": {"electron barrier": {"bar": "missed, with an error in a change of substrate of 0.63 eV, against a bar of 0.40 and 1.31 for predicting no change", "least_change_taken_as_resolved": "0.65 eV"}, "hole barrier": {"bar": "missed, with an error in a change of substrate of 0.80 eV, against a bar of 0.40 and 1.71 for predicting no change", "least_change_taken_as_resolved": "0.8 eV"}}, "failed": {"a barrier's change between two metals on one substrate": "an error of 0.44 eV, against a bar of 0.40 and 0.38 for predicting no change", "work of separation": "an error in a change of 1.04 J/m², against a bar of 0.45 and 0.54 for predicting no change"}}, "known_limit": "Against measurements of liquid metals on crystals with a gap, this method's works of separation did worse than predicting no change. They are those of ideal, clean faces, and can be many times the measured ones, above all on diamond, SiC and nitrides. Our DFT code often warns that a k-mesh, which is shifted off Γ, lacks the crystal's symmetry. For 107 bulk crystals with that warning, the HSE06 gaps were within 0.1 eV of VASP's. Its effect on the slabs is untested.", "warnings": ["GeSb₂Te₄ is a small ordered cell, which stands for a crystal whose mixed atoms are usually disordered. Its gap and band edges may differ from a random one's by a few tenths of an eV.", "Nothing tests how far the two crystals would react in time, or whether this interface could be grown. Other faces, endings or oxygen contents can give very different values."], "caution": "Some of these results are doubtful; see the notes after them.", "substrate": {"formula": "GeSb2Te4", "space_group": "R-3m", "lattice_lengths_A": [4.26, 4.26, 41.25], "face": "(0001)", "cells_in_the_ending": 1, "outer_planes_before_relaxing": "Te, Sb at 1.7 Å", "on_the_relaxed_bare_face": "each element's outermost atom lies at a depth of 0.0 Å for Te, 1.7 Å for Sb and 5.4 Å for Ge", "hse06_gap_eV": 0.12, "r2scan_rvv10_gap_without_spin_orbit_coupling_eV": 0.31, "spin_orbit_coupling_included": true, "bare_ionisation_energy_eV": 4.57, "bare_electron_affinity_eV": 4.45}, "film": {"formula": "Ta2B", "space_group": "I4/mcm", "lattice_lengths_A": [5.768, 5.768, 4.861], "face": "(101)", "cells_in_the_ending": 1, "outer_planes_before_relaxing": "Ta, B at 0.3 Å, Ta at 0.6 Å, Ta at 1.9 Å", "on_the_relaxed_bare_face": "each element's outermost atom lies at a depth of 0.0 Å for Ta and 0.5 Å for B", "note": "The lattice lengths are the unstrained crystal's, and the bare levels the strained film's.", "bare_work_function_eV": 3.66}, "fit": "5 cells of Ta₂B(101) on 7 of GeSb₂Te₄(0001), with [10-1] along [10-10], in 110.0 Å² and 203 atoms; the film is strained by +3.4% and −2.2% in the plane and −0.3% along its normal", "values": {"electron_barrier_eV": -0.01, "hole_barrier_eV": 0.14, "work_of_separation_J_per_m2": 2.21, "shortest_distance_across_A": 2.59, "interface_dipole_eV": -0.78}, "standard_errors": {}, "definitions": {"electron_barrier_eV": "The substrate's conduction edge less the Fermi level.", "hole_barrier_eV": "The Fermi level less the substrate's valence edge.", "work_of_separation_J_per_m2": "The energy to part the interface into two relaxed slabs, with the film still strained.", "shortest_distance_across_A": "The shortest distance between an atom of the substrate and one of the film.", "interface_dipole_eV": "How far joining raises the film's levels against the substrate's, from where a common vacuum level puts them."}, "search": ["the learned potential PET-MAD, with D3's dispersion, relaxed 32 placings, and has a work of separation of 2.37 J/m² for this one", "GeSb₂Te₄ ends, before relaxing and in one cell of its face, in Te, Sb at 1.7 Å", "Ta₂B ends, before relaxing and in one cell of its face, in Ta, B at 0.3 Å, Ta at 0.6 Å, Ta at 1.9 Å"], "other_endings": [], "bonding": "shortest distance across 2.59 Å (B–Te, the film's atom first); contacts within 1.17 times their covalent radii and 0.7 Å of both atoms' shortest: B–Te 0.9 per nm² at 2.59 Å, Ta–Te 20.9 per nm² at 2.75–3.22 Å, Ta–Sb 1.8 per nm² at 2.88–3.05 Å", "structure": {"cell_A": [[0.0, 7.378, 0.0], [-14.909, -3.689, 0.0], [0.0, 0.0, 51.84]], "symbols": "Te Sb Te Ge Te Sb Te Te Sb Te Ge Te Sb Te Te Sb Te Ge Te Sb Te Te Sb Te Ge Te Sb Te Te Sb Te Ge Te Sb Te Te Sb Te Ge Te Sb Te Te Sb Te Ge Te Sb Te Te Sb Te Ge Te Sb Te Te Sb Te Ge Te Sb Te Te Sb Te Ge Te Sb Te Te Sb Te Ge Te Sb Te Te Sb Te Ge Te Sb Te Te Sb Te Ge Te Sb Te Te Sb Te Ge Te Sb Te Ta B Ta Ta B Ta Ta B Ta Ta B Ta Ta B Ta Ta B Ta Ta B Ta Ta B Ta Ta B Ta Ta B Ta Ta B Ta Ta B Ta Ta B Ta Ta B Ta Ta B Ta Ta B Ta Ta B Ta Ta B Ta Ta B Ta Ta B Ta Ta B Ta Ta B Ta Ta B Ta Ta B Ta Ta B Ta Ta B Ta Ta B Ta Ta B Ta Ta B Ta Ta B Ta Ta B Ta Ta B Ta Ta B Ta Ta B Ta Ta B Ta", "substrate_atoms": 98, "positions_from_the_learned_potential_A": [[-12.78, 2.46, 6.68], [-10.64, 1.23, 8.38], [-12.78, 0.0, 10.39], [-12.78, 2.46, 12.04], [-10.65, 1.23, 13.73], [-10.65, 3.69, 15.74], [-12.78, 2.46, 17.44], [-10.65, 1.23, 20.4], [-12.78, 0.0, 22.1], [-12.78, 2.46, 24.11], [-10.65, 1.23, 25.79], [-10.68, 3.7, 27.48], [-14.14, 2.7, 29.96], [-10.23, 0.96, 31.57], [-8.52, 2.46, 6.68], [-6.38, 1.23, 8.38], [-8.52, 0.0, 10.39], [-8.52, 2.46, 12.04], [-6.39, 1.23, 13.73], [-6.39, 3.69, 15.74], [-8.52, 2.46, 17.44], [-6.39, 1.23, 20.4], [-8.52, 0.0, 22.1], [-8.52, 2.46, 24.11], [-6.39, 1.23, 25.79], [-6.41, 3.7, 27.44], [-8.46, 2.19, 29.51], [-6.28, 1.07, 30.98], [-10.65, -1.23, 6.68], [-8.51, 4.92, 8.38], [-10.65, 3.69, 10.39], [-10.65, -1.23, 12.04], [-8.52, 4.92, 13.73], [-8.52, -0.0, 15.74], [-10.65, -1.23, 17.44], [-8.52, 4.92, 20.4], [-10.65, 3.69, 22.1], [-10.65, -1.23, 24.11], [-8.52, 4.92, 25.79], [-8.51, 0.06, 27.52], [-10.74, -1.33, 29.1], [-7.78, 4.69, 31.7], [-4.26, 2.46, 6.68], [-2.12, 1.23, 8.38], [-4.26, 0.0, 10.39], [-4.26, 2.46, 12.04], [-2.13, 1.23, 13.73], [-2.13, 3.69, 15.74], [-4.26, 2.46, 17.44], [-2.13, 1.23, 20.4], [-4.26, 0.0, 22.1], [-4.26, 2.46, 24.11], [-2.13, 1.23, 25.79], [-2.11, 3.75, 27.42], [-4.3, 2.69, 29.37], [-2.39, 1.21, 31.61], [-6.39, -1.23, 6.68], [-4.25, 4.92, 8.38], [-6.39, 3.69, 10.39], [-6.39, -1.23, 12.04], [-4.26, 4.92, 13.73], [-4.26, -0.0, 15.74], [-6.39, -1.23, 17.44], [-4.26, 4.92, 20.4], [-6.39, 3.69, 22.1], [-6.39, -1.23, 24.11], [-4.26, 4.92, 25.79], [-4.27, -0.01, 27.46], [-5.62, 5.56, 29.56], [-4.46, 3.98, 32.53], [-14.91, -1.23, 6.68], [-12.77, -2.46, 8.38], [-14.91, -3.69, 10.39], [-14.91, -1.23, 12.04], [-12.78, -2.46, 13.73], [-12.78, -0.0, 15.74], [-14.91, -1.23, 17.44], [-12.78, -2.46, 20.4], [-14.91, -3.69, 22.1], [-14.91, -1.23, 24.11], [-12.78, -2.46, 25.79], [-12.73, -0.03, 27.44], [-0.09, 3.59, 29.6], [-11.34, -2.8, 31.8], [-2.13, 6.15, 6.68], [-14.9, 1.23, 8.38], [-2.13, 3.69, 10.39], [-2.13, 6.15, 12.04], [-0.0, 4.92, 13.73], [-0.0, 7.38, 15.74], [-2.13, 6.15, 17.44], [-0.0, 4.92, 20.4], [-2.13, 3.69, 22.1], [-2.13, 6.15, 24.11], [-0.0, 4.92, 25.79], [-0.0, 0.0, 27.38], [-1.63, 5.6, 31.28], [-13.56, 0.18, 32.41], [-12.46, -0.28, 45.16], [-14.37, -1.86, 44.71], [-0.57, 4.12, 44.68], [-1.55, 1.92, 43.43], [-14.39, -3.11, 43.22], [-13.33, -0.99, 42.76], [-0.53, 4.05, 41.59], [-14.4, 2.5, 41.13], [-0.47, 1.12, 40.96], [-13.42, -1.11, 39.72], [-14.41, 1.11, 39.41], [-1.49, 3.32, 39.1], [-0.47, 1.09, 37.86], [-14.4, -0.3, 37.68], [-0.53, 5.53, 37.22], [-1.42, 3.19, 36.07], [-14.43, -2.07, 35.56], [-13.5, 0.28, 35.43], [-0.56, 5.43, 34.02], [-14.41, -3.32, 34.16], [-0.64, 2.34, 33.56], [-3.51, 3.41, 45.16], [-5.42, 1.83, 44.71], [-6.54, 4.12, 44.68], [-7.51, 1.92, 43.43], [-5.44, 0.58, 43.22], [-4.39, 2.69, 42.76], [-6.5, 4.05, 41.59], [-5.46, -1.19, 41.13], [-6.44, 1.12, 40.96], [-4.47, 2.58, 39.72], [-5.47, 4.79, 39.41], [-7.45, 3.32, 39.1], [-6.44, 1.09, 37.85], [-5.45, 3.4, 37.69], [-6.5, 5.53, 37.22], [-7.38, 3.19, 36.05], [-5.48, 1.62, 35.54], [-4.54, 3.97, 35.46], [-6.49, 5.44, 34.11], [-5.45, 0.37, 34.17], [-6.57, 2.41, 33.51], [-0.53, 7.1, 45.16], [-2.44, 5.52, 44.71], [-3.55, 0.43, 44.68], [-4.53, 5.61, 43.43], [-2.46, 4.27, 43.22], [-1.41, 6.38, 42.76], [-3.52, 0.36, 41.59], [-2.47, 2.5, 41.13], [-3.46, 4.81, 40.96], [-1.49, 6.27, 39.72], [-2.49, 1.11, 39.41], [-4.47, -0.37, 39.1], [-3.45, 4.79, 37.86], [-2.47, -0.29, 37.69], [-3.52, 1.84, 37.23], [-4.39, -0.5, 36.04], [-2.49, 5.3, 35.5], [-1.54, 0.25, 35.45], [-3.55, 1.75, 34.15], [-2.45, 4.05, 34.17], [-3.37, 6.34, 33.51], [-9.48, 3.41, 45.16], [-11.38, 1.83, 44.71], [-12.5, 4.12, 44.68], [-13.47, 1.92, 43.43], [-11.41, 0.58, 43.22], [-10.35, 2.69, 42.76], [-12.46, 4.05, 41.59], [-11.42, -1.19, 41.13], [-12.4, 1.12, 40.96], [-10.43, 2.58, 39.72], [-11.43, -2.58, 39.41], [-13.42, 3.32, 39.1], [-12.4, 1.09, 37.85], [-11.42, 3.38, 37.67], [-12.47, -1.86, 37.23], [-13.33, 3.19, 36.02], [-11.43, 1.62, 35.55], [-10.5, 3.95, 35.43], [-12.52, -1.94, 34.13], [-11.43, 0.36, 34.25], [-12.32, 2.49, 33.48], [-6.5, -0.28, 45.16], [-8.4, -1.86, 44.71], [-9.52, 0.43, 44.68], [-10.49, -1.77, 43.43], [-8.43, 4.27, 43.22], [-7.37, -0.99, 42.76], [-9.48, 0.36, 41.59], [-8.44, 2.5, 41.13], [-9.42, 4.81, 40.96], [-7.45, -1.11, 39.72], [-8.45, 1.11, 39.41], [-10.43, -0.37, 39.1], [-9.42, 4.78, 37.85], [-8.43, -0.3, 37.68], [-9.48, 1.83, 37.22], [-10.35, -0.52, 36.05], [-8.44, -2.08, 35.5], [-7.52, 0.26, 35.39], [-9.5, 1.74, 34.15], [-8.49, 4.02, 34.19], [-9.49, -1.23, 33.5]], "relaxed_positions_A": [[-12.78, 2.46, 6.68], [-10.64, 1.23, 8.38], [-12.78, 0.0, 10.39], [-12.78, 2.46, 12.04], [-10.65, 1.23, 13.73], [-10.65, 3.69, 15.74], [-12.78, 2.46, 17.44], [-10.65, 1.23, 20.4], [-12.78, 0.0, 22.1], [-12.78, 2.46, 24.11], [-10.65, 1.23, 25.79], [-10.7, 3.72, 27.48], [-14.24, 2.61, 29.99], [-10.25, 0.99, 31.59], [-8.52, 2.46, 6.68], [-6.38, 1.23, 8.38], [-8.52, 0.0, 10.39], [-8.52, 2.46, 12.04], [-6.39, 1.23, 13.73], [-6.39, 3.69, 15.74], [-8.52, 2.46, 17.44], [-6.39, 1.23, 20.4], [-8.52, 0.0, 22.1], [-8.52, 2.46, 24.11], [-6.39, 1.23, 25.79], [-6.4, 3.69, 27.42], [-8.51, 2.2, 29.51], [-6.28, 1.15, 30.94], [-10.65, -1.23, 6.68], [-8.51, 4.92, 8.38], [-10.65, 3.69, 10.39], [-10.65, -1.23, 12.04], [-8.52, 4.92, 13.73], [-8.52, 0.0, 15.74], [-10.65, -1.23, 17.44], [-8.52, 4.92, 20.4], [-10.65, 3.69, 22.1], [-10.65, -1.23, 24.11], [-8.52, 4.92, 25.79], [-8.49, 0.08, 27.52], [-10.8, -1.31, 29.09], [-7.81, 4.67, 31.78], [-4.26, 2.46, 6.68], [-2.12, 1.23, 8.38], [-4.26, 0.0, 10.39], [-4.26, 2.46, 12.04], [-2.13, 1.23, 13.73], [-2.13, 3.69, 15.74], [-4.26, 2.46, 17.44], [-2.13, 1.23, 20.4], [-4.26, 0.0, 22.1], [-4.26, 2.46, 24.11], [-2.13, 1.23, 25.79], [-2.09, 3.74, 27.39], [-4.3, 2.84, 29.41], [-2.47, 1.21, 31.65], [-6.39, -1.23, 6.68], [-4.25, 4.92, 8.38], [-6.39, 3.69, 10.39], [-6.39, -1.23, 12.04], [-4.26, 4.92, 13.73], [-4.26, 0.0, 15.74], [-6.39, -1.23, 17.44], [-4.26, 4.92, 20.4], [-6.39, 3.69, 22.1], [-6.39, -1.23, 24.11], [-4.26, 4.92, 25.79], [-4.27, -0.02, 27.44], [-5.66, 5.62, 29.45], [-4.5, 3.98, 32.59], [-14.91, -1.23, 6.68], [-12.77, -2.46, 8.38], [-14.91, -3.69, 10.39], [-14.91, -1.23, 12.04], [-12.78, -2.46, 13.73], [-12.78, 0.0, 15.74], [-14.91, -1.23, 17.44], [-12.78, -2.46, 20.4], [-14.91, -3.69, 22.1], [-14.91, -1.23, 24.11], [-12.78, -2.46, 25.79], [-12.72, 0.0, 27.45], [-0.29, 3.5, 29.77], [-11.37, -2.75, 31.78], [-2.13, 6.15, 6.68], [-14.9, 1.23, 8.38], [-2.13, 3.69, 10.39], [-2.13, 6.15, 12.04], [0.0, 4.92, 13.73], [0.0, 7.38, 15.74], [-2.13, 6.15, 17.44], [0.0, 4.92, 20.4], [-2.13, 3.69, 22.1], [-2.13, 6.15, 24.11], [0.0, 4.92, 25.79], [-0.01, 0.01, 27.4], [-1.75, 5.56, 31.23], [-13.57, 0.19, 32.46], [-12.49, -0.28, 45.17], [-14.4, -1.85, 44.72], [-0.6, 4.12, 44.68], [-1.58, 1.93, 43.44], [-14.42, -3.1, 43.23], [-13.37, -0.99, 42.77], [-0.56, 4.05, 41.59], [-14.43, 2.5, 41.14], [-0.5, 1.12, 40.97], [-13.45, -1.11, 39.73], [-14.44, 1.11, 39.42], [-1.52, 3.32, 39.1], [-0.51, 1.08, 37.88], [-14.42, -0.35, 37.63], [-0.54, 5.51, 37.23], [-1.46, 3.18, 36.07], [-14.44, -2.07, 35.61], [-13.51, 0.28, 35.45], [-0.58, 5.44, 34.04], [-14.42, -3.32, 34.15], [-0.65, 2.35, 33.57], [-3.54, 3.41, 45.17], [-5.45, 1.84, 44.72], [-6.57, 4.12, 44.68], [-7.54, 1.93, 43.44], [-5.47, 0.59, 43.23], [-4.42, 2.7, 42.77], [-6.53, 4.05, 41.59], [-5.49, -1.19, 41.14], [-6.47, 1.12, 40.97], [-4.5, 2.58, 39.73], [-5.5, 4.8, 39.42], [-7.48, 3.32, 39.1], [-6.47, 1.09, 37.88], [-5.48, 3.34, 37.64], [-6.52, 5.51, 37.23], [-7.43, 3.21, 36.03], [-5.5, 1.63, 35.61], [-4.53, 3.97, 35.47], [-6.51, 5.45, 34.16], [-5.46, 0.37, 34.17], [-6.56, 2.33, 33.51], [-0.56, 7.1, 45.17], [-2.47, 5.53, 44.72], [-3.58, 0.44, 44.68], [-4.56, 5.62, 43.44], [-2.49, 4.27, 43.23], [-1.44, 6.39, 42.77], [-3.55, 0.36, 41.59], [-2.5, 2.5, 41.14], [-3.49, 4.81, 40.97], [-1.52, 6.27, 39.73], [-2.52, 1.11, 39.42], [-4.5, -0.37, 39.1], [-3.48, 4.78, 37.88], [-2.5, -0.34, 37.65], [-3.53, 1.82, 37.25], [-4.43, -0.49, 36.05], [-2.51, 5.31, 35.55], [-1.55, 0.25, 35.45], [-3.58, 1.74, 34.17], [-2.44, 4.06, 34.18], [-3.32, 6.34, 33.51], [-9.51, 3.41, 45.17], [-11.41, 1.84, 44.72], [-12.53, 4.12, 44.68], [-13.5, 1.93, 43.44], [-11.44, 0.59, 43.23], [-10.38, 2.7, 42.77], [-12.49, 4.05, 41.59], [-11.45, -1.19, 41.14], [-12.43, 1.12, 40.97], [-10.47, 2.58, 39.73], [-11.46, -2.58, 39.42], [-13.45, 3.32, 39.1], [-12.43, 1.08, 37.88], [-11.44, 3.34, 37.64], [-12.48, -1.87, 37.25], [-13.38, 3.2, 36.04], [-11.48, 1.63, 35.6], [-10.51, 3.95, 35.41], [-12.55, -1.94, 34.12], [-11.46, 0.38, 34.23], [-12.34, 2.52, 33.5], [-6.53, -0.28, 45.17], [-8.43, -1.85, 44.72], [-9.55, 0.44, 44.68], [-10.52, -1.76, 43.44], [-8.46, 4.27, 43.23], [-7.4, -0.99, 42.77], [-9.51, 0.36, 41.59], [-8.47, 2.5, 41.14], [-9.45, 4.81, 40.97], [-7.48, -1.11, 39.73], [-8.48, 1.11, 39.42], [-10.46, -0.37, 39.1], [-9.45, 4.77, 37.86], [-8.46, -0.34, 37.63], [-9.49, 1.82, 37.23], [-10.42, -0.52, 36.03], [-8.46, -2.05, 35.55], [-7.53, 0.27, 35.4], [-9.53, 1.73, 34.19], [-8.53, 4.05, 34.18], [-9.46, -1.2, 33.51]], "largest_force_eV_per_A": 0.02}, "notes_on_the_results": {"warnings": ["Spin–orbit coupling may close or invert GeSb₂Te₄'s gap, so its edges may be out by a few tenths of an eV.", "A negative barrier's size isn't reliable, since the edges were corrected after the charge had settled, and the k-mesh misses the band's extremum. It means that there is little or no barrier, and that the other is about the gap.", "The joined cell has rearranged, moving an atom of Te in GeSb₂Te₄ by 2.1 Å, and another search could end elsewhere.", "The crystals have begun to react or mix, and the values include that. These atoms have lost at least half of their shortest bonds to their own crystal, and are bonded to the other: 1 Te of GeSb₂Te₄ (from Sb to Ta) and 1 Sb of GeSb₂Te₄ (from Te to Ta).", "The comparison with measurements had no search of the whole zone, and took every spin–orbit shift from r²SCAN, so it doesn't test how the edges of GeSb₂Te₄ are found here."]}, "run_times": ["structure search with the learned potential PET-MAD and D3 (203 atoms): 450 s on 16 vCPUs (AMD EPYC).", "r²SCAN+rVV10 potentials and edges of a bulk crystal in our DFT code (7 atoms): 18 s on 16 vCPUs (Intel Xeon).", "HSE06 band edges of a bulk crystal in our DFT code (7 atoms): 31 s on 16 vCPUs (AMD EPYC).", "r²SCAN+rVV10 relaxation of a slab in our DFT code, 3 runs (98 to 203 atoms): 36 to 1,295 s each on 16 vCPUs (AMD EPYC, Intel Xeon).", "r²SCAN+rVV10 single point of a slab in our DFT code (203 atoms): 690 s on 60 vCPUs (AMD EPYC).", "r²SCAN+rVV10 single point of a slab in our DFT code, 2 runs (98 to 105 atoms): 86 to 90 s each on 16 vCPUs (AMD EPYC, Intel Xeon).", "HSE06 band edges of GeSb₂Te₄, at listed points and over the zone, in our DFT code (7 atoms): 35 s on 16 vCPUs (Intel Xeon).", "HSE06 band edges of GeSb₂Te₄ over the zone, without and with spin–orbit coupling, each started from r²SCAN, in our DFT code (7 atoms): 131 s on 16 vCPUs (Intel Xeon)."]}